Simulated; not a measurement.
{"series": "Competing phases: perovskite SrZrO₃ with 2 M for Sr in 8 formula units, with its cations in a quasi-random order, stress-free", "what_changes": "M", "about": "These values are gathered from the members' own records, and the series may have further members that aren't given here. A pair of members is compared in the methods that have both. The methods disagree on it if two put it in opposite orders, each by more than any stated margin, and it's otherwise too close to tell if one is within that margin. Signs are counted likewise. A percentage is null where the mean size is within the margin. Agreement between methods doesn't show that they're right.", "quantities": [{"quantity": "its energy over the compounds into which it could split, in meV per formula unit", "methods_and_checks": ["DFT in VASP at 0 K, in small ordered cells, from structures that the learned potential PET-MAD proposed. Each functional has its own relaxations, but for HSE06, which is on the r²SCAN+rVV10 structures. For such cells it has no check against measurements. A doped cell is one arrangement in one shape of cell, either of which can decide the sign of a change."], "members": [{"member": "Ba", "note": "As the cell repeats, its added Ba atoms form endless rows of sites under 4 Å apart.", "r²SCAN+rVV10": 46.5, "PBEsol": 38.6, "LDA": 42.6, "HSE06": 41.5}, {"member": "Ca", "note": "As the cell repeats, its added Ca atoms form endless rows of sites under 4 Å apart.", "r²SCAN+rVV10": 38.2, "PBEsol": 32.8, "LDA": 35.0, "HSE06": 34.9}], "agreement": {"margin": 1.5, "all methods": {"on_each_member's_sign": {"agree": 2, "disagree": 0}, "on_each_pair's_order": {"agree": 1, "disagree": 0}}, "PBEsol against r²SCAN+rVV10": {"on_each_member's_sign": {"agree": 2, "disagree": 0}, "on_each_pair's_order": {"agree": 1, "disagree": 0}, "mean_difference": -6.65, "mean_absolute_difference_as_percent_of_the_mean_size": 15.7, "mean_absolute_difference_in_changes_between_members_as_percent_of_their_mean_size": 30.1}, "LDA against r²SCAN+rVV10": {"on_each_member's_sign": {"agree": 2, "disagree": 0}, "on_each_pair's_order": {"agree": 1, "disagree": 0}, "mean_difference": -3.55, "mean_absolute_difference_as_percent_of_the_mean_size": 8.4, "mean_absolute_difference_in_changes_between_members_as_percent_of_their_mean_size": 8.4}, "HSE06 against r²SCAN+rVV10": {"on_each_member's_sign": {"agree": 2, "disagree": 0}, "on_each_pair's_order": {"agree": 1, "disagree": 0}, "mean_difference": -4.15, "mean_absolute_difference_as_percent_of_the_mean_size": 9.8, "mean_absolute_difference_in_changes_between_members_as_percent_of_their_mean_size": 20.5}}}]}